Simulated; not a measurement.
{"subject": "Segregation of Rh to the Σ5 (210)[001] symmetric tilt boundary of Mo (bcc)", "series": ["Guests at the Σ5 (210)[001] symmetric tilt boundary of Mo (bcc), in which the guest changes", "Rh at the grain boundaries of Mo (bcc), in which the boundary changes", "Rh at the Σ5 (210)[001] symmetric tilt boundary of bcc metals, in which the host changes"], "method": "Plane-wave PAW r²SCAN, at a cutoff of 450 eV, with no spin–orbit coupling, zero-point energy or entropy. The periodic cell has 146 sites and one guest for every 0.89 nm² of the boundary, 7.0 Å from its images. Its size is fixed, and its second boundary, whose atoms are held, is 13.1 Å away. The learned potential PET-MAD proposed forms at the boundary from 38 starts. r²SCAN relaxed 9 of those forms, mostly the likeliest to be lowest. The perfect crystal, in a cell of 128 sites, was searched likewise. The starts had the guest both on sites and in holes, and an atom that it replaces goes to the perfect crystal. A guest beside a vacancy wasn't tried, and a large one may lie lower there. Relaxations ran to 0.015 eV/Å, looser than the program's default, on 4 k-points with a Gaussian smearing of 0.25 eV. Each energy is a single point on 24 k-points, at a smearing of 0.15 eV, with a search for lower electronic states, extrapolated to no smearing. In those the program solves a few k-points and interpolates to the rest, which isn't its default, and the search's trials take a coarser mesh. The other cells' meshes are about as dense. The other methods are such single points on r²SCAN's lowest structures, scaled to their own volume of Mo: PBEsol (360 eV, lengths × 0.9932) and RPBE (360 eV, lengths × 1.008). Neighbours are an element's atoms up to 1.25 times as far as its nearest. A segregation energy is a form's energy less that of the guest's lowest form in the perfect crystal, so a negative one means that the boundary binds it. Whether the guest would dissolve or precipitate isn't tested.", "known_errors": "In our tests on 14 cases in metals, twice the area moved the lowest segregation energy by 0.04 eV on average (6% of the mean size, and at most 0.20 eV), and the change in the work of separation by 0.05 eV on average (5% of the mean size, and at most 0.39 eV). Harder searches on other potentials found a form over 0.05 eV lower, in the bulk or at the boundary, in none of 40 random cases, and on the faces in 1 of 40.", "lab_check": "This sort missed its lab check, of segregation energies in metals. Differences between guests' enthalpies in one metal were off by 0.43 eV, or 139% of their measured size. The median of three of our higher-energy boundaries stood for a polycrystal. Ours is the lowest site's energy at 0 K, while a measurement is made hot, and averages over many sites.", "clean_boundary": {"method": "r²SCAN", "crystal": "bcc", "sigma": 5, "disorientation_deg": 36.87, "energy_J_m2": 2.16, "excess_volume_A": 0.24, "work_of_separation_J_m2": 4.6, "roomiest_hole_radius_A": 2.07, "roomiest_hole_radius_in_the_bulk_A": 1.76, "repeat_in_coincidence_cells": 4, "found_by": "A search of 8,089 trials on interatomic potentials, ranked by the learned PET-MAD, varied the grains' slide, the boundary's number of atoms and its repeat, at the crystal's composition. r²SCAN relaxed the lowest candidates, and this is the lowest of those that ended soundly, or the simplest that ties with it. Another form lies within 3% of its energy."}, "in_the_perfect_crystal": [{"form": "in place of Mo", "r²SCAN": {"site_without_the_guest": {"neighbours": "14 Mo at a mean 2.91 Å", "Voronoi_volume_A3": 15.6}, "guest_to_neighbours_A": {"Mo": [2.76, 2.76, 2.76, 2.76, 2.76, 2.76, 2.76, 2.77, 3.1, 3.1, 3.1, 3.1, 3.11, 3.11]}, "guest_Voronoi_volume_A3": 15.9, "largest_move_of_the_host_A": 0.05, "guest_Bader_charge_e": -0.96}}], "at_the_boundary": [{"form": "in place of Mo, 0.3 Å from the plane", "such_places_per_nm2": 2.25, "r²SCAN": {"site_without_the_guest": {"neighbours": "9 Mo at a mean 2.73 Å", "Voronoi_volume_A3": 15.8}, "guest_off_that_site_A": 0.37, "guest_to_neighbours_A": {"Mo": [2.53, 2.55, 2.58, 2.62, 2.67, 2.73, 2.76, 2.76, 2.88, 2.99]}, "guest_Voronoi_volume_A3": 15.1, "largest_move_of_the_host_A": 0.19, "guest_Bader_charge_e": -1.02, "segregation_energy_eV": -1.2}}, {"form": "in place of Mo, 0.5 Å from the plane", "such_places_per_nm2": 2.25, "r²SCAN": {"site_without_the_guest": {"neighbours": "9 Mo at a mean 2.75 Å", "Voronoi_volume_A3": 16.4}, "guest_off_that_site_A": 0.62, "guest_to_neighbours_A": {"Mo": [2.53, 2.55, 2.58, 2.62, 2.67, 2.73, 2.76, 2.76, 2.88, 2.99]}, "guest_Voronoi_volume_A3": 15.2, "largest_move_of_the_host_A": 0.55, "guest_Bader_charge_e": -1.02, "segregation_energy_eV": -1.19}}, {"form": "in place of Mo, 0.5 Å from the plane", "such_places_per_nm2": 1.13, "r²SCAN": {"site_without_the_guest": {"neighbours": "8 Mo at a mean 2.70 Å", "Voronoi_volume_A3": 16.4}, "guest_off_that_site_A": 0.95, "guest_to_neighbours_A": {"Mo": [2.53, 2.55, 2.57, 2.63, 2.67, 2.73, 2.76, 2.77, 2.88, 3.0]}, "guest_Voronoi_volume_A3": 15.2, "largest_move_of_the_host_A": 0.78, "guest_Bader_charge_e": -1.02, "segregation_energy_eV": -1.17}}, {"form": "in place of Mo, 1.0 Å from the plane", "such_places_per_nm2": 2.25, "r²SCAN": {"site_without_the_guest": {"neighbours": "11 Mo at a mean 2.83 Å", "Voronoi_volume_A3": 16.0}, "guest_to_neighbours_A": {"Mo": [2.62, 2.62, 2.63, 2.65, 2.71, 2.73, 2.79, 2.88, 3.02, 3.17, 3.17]}, "guest_Voronoi_volume_A3": 15.9, "largest_move_of_the_host_A": 0.16, "guest_Bader_charge_e": -1.0, "segregation_energy_eV": -1.09}}, {"form": "in place of Mo, 1.0 Å from the plane", "such_places_per_nm2": 2.25, "r²SCAN": {"site_without_the_guest": {"neighbours": "10 Mo at a mean 2.80 Å", "Voronoi_volume_A3": 15.8}, "guest_to_neighbours_A": {"Mo": [2.62, 2.63, 2.64, 2.64, 2.7, 2.74, 2.79, 2.89, 3.02, 3.16, 3.17]}, "guest_Voronoi_volume_A3": 15.9, "largest_move_of_the_host_A": 0.44, "guest_Bader_charge_e": -1.0, "segregation_energy_eV": -1.07}}, {"form": "in place of Mo, 1.0 Å from the plane", "such_places_per_nm2": 2.25, "r²SCAN": {"site_without_the_guest": {"neighbours": "12 Mo at a mean 2.86 Å", "Voronoi_volume_A3": 15.8}, "guest_to_neighbours_A": {"Mo": [2.64, 2.64, 2.65, 2.66, 2.72, 2.76, 2.9, 2.96, 3.04, 3.09, 3.12, 3.13, 3.28]}, "guest_Voronoi_volume_A3": 15.9, "largest_move_of_the_host_A": 0.11, "guest_Bader_charge_e": -1.03, "segregation_energy_eV": -0.94}}, {"form": "in place of Mo, 2.5 Å from the plane (the tightest site)", "such_places_per_nm2": 2.25, "r²SCAN": {"site_without_the_guest": {"neighbours": "13 Mo at a mean 2.85 Å", "Voronoi_volume_A3": 15.2}, "guest_to_neighbours_A": {"Mo": [2.61, 2.62, 2.68, 2.7, 2.72, 2.72, 2.92, 2.93, 2.97, 2.98, 3.06, 3.07, 3.12]}, "guest_Voronoi_volume_A3": 15.5, "largest_move_of_the_host_A": 0.18, "guest_Bader_charge_e": -1.0, "segregation_energy_eV": -0.9}}, {"form": "in place of Mo, 1.4 Å from the plane (the roomiest site)", "such_places_per_nm2": 2.25, "r²SCAN": {"site_without_the_guest": {"neighbours": "15 Mo at a mean 3.06 Å", "Voronoi_volume_A3": 18.1}, "guest_off_that_site_A": 0.38, "guest_to_neighbours_A": {"Mo": [2.83, 2.86, 2.87, 2.87, 2.88, 2.95, 2.97, 2.99, 3.05, 3.09, 3.09, 3.14, 3.17]}, "guest_Voronoi_volume_A3": 18.1, "largest_move_of_the_host_A": 0.1, "guest_Bader_charge_e": -0.82, "segregation_energy_eV": -0.83}}], "lowest_form": {"segregation_energy_eV": {"r²SCAN": -1.2, "PBEsol": -1.13, "RPBE": -1.1}, "agreement": "The methods agree on the sign. In r²SCAN, PBEsol and RPBE the boundary binds the guest. They span 0.10 eV, or 8% of the largest."}, "cohesion": {"method": "The cell is parted at the weakest cut that was found for the clean boundary (others may be as weak) by 13 Å of vacuum, with a dipole correction, and relaxed. The change in the work of separation is the guest's energy on the faces less that in its lowest form at the boundary (Rice and Wang's measure), so a positive one strengthens it and a negative one embrittles it. This is ideal brittle parting, with no plasticity, and it matters only as far as the guest gathers there. r²SCAN relaxed 3 of the potential's forms on the faces. Some places that would also draw an added Mo atom out of the perfect crystal aren't counted for an added guest.", "lab_check": "This sort passed its lab check, of the sign of a guest's effect on cohesion in metals. Most of those measurements are loose, and the size of the change is unchecked.", "doubts": ["Some of these results are doubtful; see the notes after them."], "with_the_guest_in_its_lowest_form_on_or_just_under_either_face": {"form": "in place of Mo, in the outermost plane of a face", "r²SCAN": {"site_without_the_guest": {"neighbours": "7 Mo at a mean 2.79 Å"}, "guest_to_neighbours_A": {"Mo": [2.6, 2.6, 2.66, 2.66, 2.86, 3.1, 3.1, 3.12]}, "largest_move_of_the_host_A": 0.11, "guest_Bader_charge_e": -0.84, "change_in_work_function_eV": 0.03, "segregation_energy_eV": -1.61}, "change_in_work_of_separation_eV_per_guest": {"r²SCAN": -0.4, "PBEsol": -0.36, "RPBE": -0.45}, "at_this_coverage": {"r²SCAN": {"J_m2": -0.07, "percent_of_the_clean_work": -1.6}}, "agreement": "The methods agree on the sign. In r²SCAN, PBEsol and RPBE it lowers the work of separation of the boundary. They span 0.09 eV, or 20% of the largest."}, "with_the_guest_left_where_that_cut_finds_it": "the same form", "notes_on_the_results": {"doubts": ["Relaxed again without the guest, the host of the lowest form on the faces ends in another form, 0.25 eV below the clean parted cell in r²SCAN. The guest's energies there count from that host. If it takes that form only once the guest has gone, they're too high by as much."]}}, "structure": {"about": "The lowest form at the boundary, relaxed in r²SCAN, in Å, from the guest outwards. The boundary is normal to z.", "cell": [[12.603, 0.0, 0.0], [0.0, 7.045, 0.0], [0.0, 0.0, 26.192]], "atoms": "Rh 0.00 0.00 0.00; Mo 2.44 0.38 0.52; Mo -2.49 0.32 0.46; Mo -1.54 0.65 -1.96; Mo 1.63 0.64 -1.94; Mo 0.03 -2.17 1.55; Mo -1.51 -2.22 -0.53; Mo 1.59 -2.19 -0.53; Mo 0.03 0.66 2.68; Mo 0.05 2.71 -0.99; Mo 0.05 -1.51 -2.59; Mo -1.53 2.70 1.95; Mo 1.59 2.73 1.98; Mo -3.16 -2.10 1.54; Mo -1.56 -1.45 3.53; Mo 3.22 -2.09 1.54; Mo 1.61 -1.44 3.54; Mo 0.05 1.34 -3.95; Mo -3.15 2.69 -0.93; Mo -3.08 -1.50 -2.56; Mo 3.24 2.68 -0.91; Mo 3.18 -1.49 -2.54; Mo -3.18 0.66 2.88; Mo 3.21 0.68 2.93; Mo -1.52 3.42 -3.22; Mo 1.62 3.42 -3.20; Mo -1.52 -0.80 -4.68; Mo 1.63 -0.80 -4.66; Mo -4.61 0.63 -1.83; Mo 4.98 0.32 0.75; Mo -5.04 0.31 0.67; Mo 4.74 0.63 -1.79; Mo -4.66 -2.11 -0.53; Mo -3.11 1.35 -3.95; Mo 4.76 -2.10 -0.52; Mo 3.22 1.35 -3.93; Mo -1.54 1.37 4.89; Mo 1.58 1.37 4.90; Mo 0.02 3.44 4.17; Mo 0.03 -0.75 5.59; Mo -4.69 2.75 1.98; Mo 4.75 2.77 1.99; Mo 0.05 -2.90 -5.36; Mo -4.72 -1.46 3.58; Mo 4.77 -1.46 3.59; Mo -3.12 3.45 4.20; Mo 3.17 3.46 4.21; Mo -3.13 -0.77 5.64; Mo 3.17 -0.76 5.66; Mo -1.52 2.04 -6.07; Mo 1.63 2.04 -6.05; Mo -4.67 3.43 -3.18; Mo -4.67 -0.79 -4.62; Mo 4.78 3.42 -3.16; Mo 4.78 -0.78 -4.61; Mo 0.05 -0.07 -6.78; Mo -6.27 -2.15 1.55; Mo -3.10 -2.90 -5.34; Mo 3.20 -2.89 -5.32; Mo -6.27 2.66 -0.90; Mo -6.25 -1.48 -2.53; Mo -4.70 1.37 4.96; Mo -6.27 0.68 2.99; Mo 4.75 1.37 4.97; Mo -1.55 -2.87 6.31; Mo 1.60 -2.87 6.32; Mo 0.02 2.06 7.00; Mo -3.10 -0.06 -6.77; Mo 3.21 -0.06 -6.75; Mo -6.25 1.35 -3.90; Mo -1.55 -0.04 7.73; Mo -4.67 2.04 -6.02; Mo 1.60 -0.04 7.74; Mo 1.63 -2.17 -7.45; Mo -1.52 -2.17 -7.48; Mo 4.78 2.05 -6.00; Mo -3.13 2.06 7.03; Mo 3.17 2.07 7.05; Mo -6.28 3.46 4.25; Mo -4.71 -2.88 6.35; Mo 4.75 -2.87 6.36; Mo -6.28 -0.77 5.70; Mo 0.05 2.74 -8.19; Mo 0.02 -2.14 8.39; Mo -6.25 -2.89 -5.31; Mo -4.67 -2.17 -7.41; Mo 1.63 0.67 -8.89; Mo 4.78 -2.16 -7.39; Mo -1.52 0.67 -8.92; Mo -4.70 -0.05 7.77; Mo 4.75 -0.05 7.79; Mo -3.09 2.74 -8.17; Mo 3.20 2.74 -8.15; Mo -6.25 -0.06 -6.73; Mo -3.13 -2.15 8.42; Mo 3.17 -2.15 8.45; Mo -1.55 2.76 9.13; Mo 0.06 -1.47 -9.56; Mo 1.60 2.76 9.15; Mo -6.28 2.06 7.09; Mo 0.02 0.67 9.85; Mo -4.67 0.66 -8.86; Mo 4.78 0.66 -8.84; Mo -3.11 -1.47 -9.55; Mo 3.23 -1.46 -9.52; Mo -3.13 0.67 9.87; Mo 3.17 0.68 9.90; Mo -6.25 2.74 -8.13; Mo -4.71 2.75 9.18; Mo 4.75 2.75 9.19; Mo -1.54 -1.46 10.50; Mo 1.58 -1.45 10.52; Mo -6.28 -2.15 8.49; Mo 1.68 3.46 -10.22; Mo -1.53 3.47 -10.31; Mo 0.03 1.45 -11.19; Mo -6.26 -1.47 -9.50; Mo 0.02 3.45 11.11; Mo -4.69 -1.46 10.55; Mo 3.18 1.39 -11.12; Mo -3.06 1.41 -11.16; Mo 4.74 -1.46 10.57; Mo -4.69 3.45 -10.14; Mo 4.78 3.44 -10.11; Mo 1.66 -0.81 -11.56; Mo -1.54 -0.84 -11.58; Mo -6.28 0.68 9.93; Mo -3.11 3.45 11.14; Mo 3.12 3.47 11.22; Mo -1.57 1.36 12.09; Mo 1.63 1.39 12.12; Mo -4.71 -0.81 -11.55; Mo 4.79 -0.77 -11.55; Mo 0.02 -0.77 12.55; Mo -6.23 1.36 -11.09; Mo -3.09 -0.81 12.56; Mo 3.15 -0.81 12.56; Mo -4.74 1.41 12.16; Mo 4.77 1.45 12.19; Mo 1.15 -3.23 -12.72; Mo -1.41 -3.22 -12.88; Mo 3.65 -3.23 -12.46; Mo -6.27 3.48 11.32; Mo -3.90 -3.31 -12.59; Mo -6.26 -0.84 12.59; Mo 6.22 -3.22 -12.30"}, "run_times": ["relaxations with the learned potential PET-MAD, which propose the guest's sites, 3 runs (128 to 146 atoms): 96 to 192 s each on 16 vCPUs (AMD EPYC, Intel Xeon).", "r²SCAN relaxation, 16 runs (128 to 146 atoms): 177 to 1,587 s each on 8 vCPUs (AMD EPYC, AMD EPYC 9755, Intel Xeon).", "r²SCAN single point, with a search for lower electronic states, in the DFT code, 10 runs (128 to 146 atoms): 340 to 1,740 s each on 16 vCPUs (AMD EPYC, Intel Xeon, Intel Xeon 6975P-C).", "PBEsol stresses of the perfect crystal, for its lattice, in the DFT code (1 atoms): 5 s on 16 vCPUs (AMD EPYC).", "PBEsol single point, with a search for lower electronic states, in the DFT code, 2 runs (128 to 146 atoms): 243 to 590 s each on 16 vCPUs (AMD EPYC, Intel Xeon).", "PBEsol single point, with a search for lower electronic states, in the DFT code (128 atoms): 25 s on one H200.", "RPBE stresses of the perfect crystal, for its lattice, in the DFT code (1 atoms): 4 s on 16 vCPUs (AMD EPYC).", "RPBE single point, with a search for lower electronic states, in the DFT code, 2 runs (128 to 146 atoms): 309 to 1,262 s each on 16 vCPUs (Intel Xeon).", "RPBE single point, with a search for lower electronic states, in the DFT code (128 atoms): 15 s on one H200.", "r²SCAN single point, with a search for lower electronic states, in the DFT code (146 atoms): 43 s on one H200.", "PBEsol single point, with a search for lower electronic states, in the DFT code, 4 runs (146 atoms): 24 to 36 s each on one H100.", "RPBE single point, with a search for lower electronic states, in the DFT code, 4 runs (146 atoms): 22 to 37 s each on one H100.", "r²SCAN relaxation (146 atoms): 13 s on one H200.", "r²SCAN relaxation, 6 runs (146 to 147 atoms): 15 to 28 s each on one H100.", "r²SCAN single point, with a search for lower electronic states, in the DFT code, 5 runs (146 atoms): 72 to 115 s each on one H100."]}